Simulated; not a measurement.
{"material": "Ibam Ba₂ZnAs₂(110) on P-4m2 InGaAs₂(100) [zincblende (110)]", "family": "junctions of semiconductors and insulators", "design": {"substrate": "InGaAs2", "film": "Ba2ZnAs2", "fit": 1}, "method": "One abrupt interface between two stoichiometric slabs in vacuum, at 0 K, with the film strained to the substrate. Indices are on the axes of each space group's standard setting. Each crystal was relaxed beforehand in r²SCAN+rVV10 in VASP. The learned potential PET-MAD ranked its faces and endings, and with D3 chose the arrangement, and but for magnetic metals and some other magnets set the film's thinning and inner displacements and each slab's far face, which DFT holds as they are. r²SCAN+rVV10 in our DFT code (PAW, 480 eV, dipole correction) relaxed up to 6 Å on each side of the interface, and the same atoms of each slab alone, for up to three pairs of endings. The values are those of the pair with the highest work of separation less the cost of its two cuts, which is the potential's less what the bare slabs gain in DFT. Band edges are those of the unstrained bulk crystals in HSE06, plus any spin–orbit shift from r²SCAN in VASP, lined up by the atoms' potentials in each slab's middle, and followed to the interface along any field there.", "check_against_measurements": {"summary": "The valence offsets were compared with published measurements on 103 pairs, whatever face was measured, and the conduction offsets on 40, many of them derived from measured gaps. They were 0.91 and 0.93 eV off (root mean square). Half of the valence offsets were within 0.38 eV, but 19 missed by over 1 eV, and the worst by 3.9 eV. Sorted afterwards, those with a face that is said to be made neutral by a partly filled plane, or with a warning of a field, did no better than predicting no change, and those with a gap of over 6 eV were about 1.2 eV off. The work and the dipole are unchecked. About a fifth of the library was added after this comparison: most of its magnets, ordered alloys and semimetals, every crystal of over 24 atoms, and those with Pr, Nd or a noble gas.", "properties": {"valence offset": {"bar": "missed, with a mean error in a change of 0.92 eV, against a bar of 0.35 and 1.76 for predicting no change", "least_change_taken_as_resolved": "0.95 eV"}, "conduction offset": {"bar": "missed, with a mean error in a change of 0.70 eV, against a bar of 0.35 and 1.42 for predicting no change", "least_change_taken_as_resolved": "0.95 eV"}}}, "known_limit": "Our DFT code often warns that a k-mesh, which is shifted off Γ, lacks the crystal's symmetry. For 107 bulk crystals with that warning, the HSE06 gaps were within 0.1 eV of VASP's. Its effect on the slabs is untested.", "warnings": ["Under this face, InGaAs₂'s ordered cell has planes with unlike shares of In and Ga, where a random alloy's are alike. So its bare levels and the values belong to this ordering and ending, and needn't be the alloy's.", "InGaAs₂ is a small ordered cell, which stands for a crystal whose mixed atoms are usually disordered. Its gap and band edges may differ from a random one's by a few tenths of an eV.", "Nothing tests how far the two crystals would react in time, or whether this interface could be grown. Other faces, endings or oxygen contents can give very different values."], "caution": "Some of these results are doubtful; see the notes after them.", "substrate": {"formula": "InGaAs2", "space_group": "P-4m2", "lattice_lengths_A": [4.129, 4.129, 5.929], "face": "(100)", "cells_in_the_ending": 1, "outer_planes_before_relaxing": "InAs, GaAs at 2.1 Å", "on_the_relaxed_bare_face": "each element's outermost atom lies at a depth of 0.0 Å for As, 0.6 Å for In and 2.2 Å for Ga", "hse06_gap_eV": 0.56, "r2scan_rvv10_gap_without_spin_orbit_coupling_eV": 0.33, "spin_orbit_coupling_included": true, "bare_ionisation_energy_eV": 4.96, "bare_electron_affinity_eV": 4.4}, "film": {"formula": "Ba2ZnAs2", "space_group": "Ibam", "lattice_lengths_A": [6.881, 13.437, 6.543], "face": "(110)", "cells_in_the_ending": 1, "outer_planes_before_relaxing": "Ba, As at 0.8 Å, Ba at 1.7 Å, As at 2.1 Å", "on_the_relaxed_bare_face": "each element's outermost atom lies at a depth of 0.0 Å for Ba, 0.7 Å for As and 2.6 Å for Zn", "note": "The lattice lengths are the unstrained crystal's, and the bare levels the strained film's.", "hse06_gap_eV": 1.12, "r2scan_rvv10_gap_without_spin_orbit_coupling_eV": 0.87, "spin_orbit_coupling_included": true, "bare_ionisation_energy_eV": 2.45, "bare_electron_affinity_eV": 1.33}, "fit": "2 cells of Ba₂ZnAs₂(110) on 4 of InGaAs₂(100), with [1-1-1] along [010], in 97.9 Å² and 176 atoms; the film is strained by +4.3% and −5.0% in the plane and +0.3% along its normal", "values": {"valence_offset_eV": 0.49, "conduction_offset_eV": 1.05, "work_of_separation_J_per_m2": 0.71, "shortest_distance_across_A": 2.75, "interface_dipole_eV": -2.02, "alignment": "staggered (type II), with the lower conduction edge in InGaAs₂ and the higher valence edge in Ba₂ZnAs₂"}, "standard_errors": {"valence_offset_eV": 0.2, "conduction_offset_eV": 0.2, "interface_dipole_eV": 0.2}, "definitions": {"valence_offset_eV": "The film's valence edge less the substrate's.", "conduction_offset_eV": "The film's conduction edge less the substrate's.", "work_of_separation_J_per_m2": "The energy to part the interface into two relaxed slabs, with the film still strained.", "shortest_distance_across_A": "The shortest distance between an atom of the substrate and one of the film.", "interface_dipole_eV": "How far joining raises the film's levels against the substrate's, from where a common vacuum level puts them.", "standard_errors": "Rough allowances for tied endings, a field in a slab, charge in r²SCAN's bands or a semimetal's gap on the k-mesh. They aren't statistical, and leave out the method's own error."}, "search": ["the learned potential PET-MAD, with D3's dispersion, relaxed 32 placings of 2 pairs of endings, and has a work of separation of 0.69 J/m² for this one", "InGaAs₂ ends, before relaxing and in one cell of its face, in InAs, GaAs at 2.1 Å", "Ba₂ZnAs₂ ends, before relaxing and in one cell of its face, in Ba, As at 0.8 Å, Ba at 1.7 Å, As at 2.1 Å", "InGaAs₂'s indices are on its ordered cell's axes, and its (100) is the (110) face of its parent zincblende"], "other_endings": ["in the same DFT with InGaAs₂ ending in GaAs, InAs at 2.1 Å, which ranks 0.05 J/m² behind: valence offset +0.65 eV, conduction offset +1.21 eV, dipole −2.09 eV and work of separation 0.65 J/m², with a bare ionisation energy of 5.18 eV for InGaAs₂ and As–Ga nearest across (its joined cell's furthest atom, of Ba, moved 1.58 Å; less sure, for charge in r²SCAN's own bands and a rearranged joined cell)"], "bonding": "shortest distance across 2.75 Å (As–In, the film's atom first); contacts within 1.17 times their covalent radii and 0.7 Å of both atoms' shortest: As–In 2.0 per nm² at 2.75–2.83 Å, Ba–As 6.1 per nm² at 3.07–3.68 Å, Ba–In 1.0 per nm² at 3.92 Å", "structure": {"cell_A": [[-8.257, 0.0, 0.0], [-4.129, -11.858, 0.0], [0.0, 0.0, 64.0]], "symbols": "Ga As In As Ga As In As Ga As In As Ga As In As Ga As In As Ga As In As Ga As In As Ga As In As Ga As In As Ga As In As Ga As In As Ga As In As Ga As In As Ga As In As Ga As In As Ga As In As Ga As In As Ga As In As Ga As In As Ga As In As Ga As In As Ga As In As Ga As In As Ga As In As Ba As Ba As Zn Zn As Ba As Ba Ba As Ba As Zn Zn As Ba As Ba Ba As Ba As Zn Zn As Ba As Ba Ba As Ba As Zn Zn As Ba As Ba Ba As Ba As Zn Zn As Ba As Ba Ba As Ba As Zn Zn As Ba As Ba Ba As Ba As Zn Zn As Ba As Ba Ba As Ba As Zn Zn As Ba As Ba", "substrate_atoms": 96, "positions_from_the_learned_potential_A": [[-6.2, -3.36, 8.44], [-8.26, -4.46, 7.67], [-8.26, -5.9, 9.91], [-6.19, -1.58, 10.1], [-6.19, -2.98, 12.15], [-8.26, -4.36, 12.08], [-8.26, -5.93, 14.18], [-6.19, -1.6, 14.18], [-6.19, -2.96, 16.25], [-8.26, -4.33, 16.25], [-8.26, -5.93, 18.31], [-6.19, -1.6, 18.31], [-6.19, -2.96, 20.37], [-8.26, -4.33, 20.37], [-8.26, -5.93, 22.44], [-6.19, -1.6, 22.44], [-6.19, -2.96, 24.5], [-8.26, -4.33, 24.5], [-8.28, -5.88, 26.56], [-6.16, -1.66, 26.6], [-6.16, -2.91, 28.74], [-8.26, -4.24, 28.64], [-8.21, -6.2, 30.27], [-6.34, -1.49, 30.79], [-2.07, -3.36, 8.44], [-4.13, -4.46, 7.67], [-4.13, -5.9, 9.91], [-2.07, -1.58, 10.1], [-2.06, -2.98, 12.15], [-4.13, -4.36, 12.08], [-4.13, -5.93, 14.18], [-2.06, -1.6, 14.18], [-2.06, -2.96, 16.25], [-4.13, -4.33, 16.25], [-4.13, -5.93, 18.31], [-2.06, -1.6, 18.31], [-2.06, -2.96, 20.37], [-4.13, -4.33, 20.37], [-4.13, -5.93, 22.44], [-2.06, -1.6, 22.44], [-2.06, -2.96, 24.5], [-4.13, -4.33, 24.5], [-4.13, -5.84, 26.68], [-2.08, -1.6, 26.57], [-2.1, -2.94, 28.65], [-4.12, -4.36, 28.93], [-4.16, -6.24, 30.95], [-2.02, -1.7, 30.75], [-6.2, -9.29, 8.44], [-8.26, -10.39, 7.67], [-8.26, -11.83, 9.91], [-6.19, -7.51, 10.1], [-6.19, -8.91, 12.15], [-8.26, -10.29, 12.08], [-4.13, 0.0, 14.18], [-6.19, -7.53, 14.18], [-6.19, -8.89, 16.25], [-8.26, -10.26, 16.25], [-4.13, 0.0, 18.31], [-6.19, -7.53, 18.31], [-6.19, -8.89, 20.37], [-8.26, -10.26, 20.37], [-4.13, 0.0, 22.44], [-6.19, -7.53, 22.44], [-6.19, -8.89, 24.5], [-8.26, -10.26, 24.5], [-8.28, -11.86, 26.58], [-6.2, -7.44, 26.42], [-6.26, -8.92, 28.3], [-8.26, -10.29, 28.7], [-4.09, -0.05, 30.82], [-6.13, -7.71, 30.31], [-10.33, -9.29, 8.44], [-4.13, -10.39, 7.67], [-4.13, -11.83, 9.91], [-10.32, -7.51, 10.1], [-10.32, -8.91, 12.15], [-4.13, -10.29, 12.08], [0.0, 0.0, 14.18], [-10.32, -7.53, 14.18], [-10.32, -8.89, 16.25], [-4.13, -10.26, 16.25], [0.0, 0.0, 18.31], [-10.32, -7.53, 18.31], [-10.32, -8.89, 20.37], [-4.13, -10.26, 20.37], [0.0, 0.0, 22.44], [-10.32, -7.53, 22.44], [-10.32, -8.89, 24.5], [-4.13, -10.26, 24.5], [-8.21, -0.06, 26.5], [-10.33, -7.49, 26.61], [-10.25, -8.82, 28.71], [-4.11, -10.11, 28.45], [-0.12, -0.15, 30.08], [-10.21, -7.71, 30.98], [-6.4, -5.65, 56.33], [-5.4, -2.67, 55.64], [-8.4, -1.57, 54.74], [-8.75, -4.81, 54.27], [-6.43, -3.93, 53.69], [-5.4, -1.07, 53.67], [-3.05, -0.22, 53.24], [-3.35, -3.5, 52.85], [-6.56, -2.27, 51.8], [-7.66, -5.19, 51.0], [-1.18, -1.02, 50.35], [-2.31, -3.93, 49.52], [-5.45, -2.73, 48.62], [-5.78, -6.02, 48.17], [-3.46, -5.17, 47.62], [-2.38, -2.26, 47.59], [-8.32, -1.42, 47.04], [-8.66, -4.71, 46.59], [-3.54, -3.5, 45.69], [-2.59, -0.49, 44.86], [-6.44, -2.25, 44.21], [-7.56, -5.16, 43.38], [-2.45, -3.96, 42.47], [-0.71, -1.32, 42.03], [-6.65, -0.48, 41.48], [-7.64, -3.49, 41.44], [-5.32, -2.65, 40.9], [-5.65, -5.94, 40.45], [-8.8, -4.73, 39.54], [-7.85, -1.72, 38.71], [-3.44, -3.48, 38.07], [-2.53, -0.44, 37.3], [-7.64, -5.15, 36.26], [-5.88, -2.55, 35.86], [-3.51, -1.76, 35.4], [-4.52, -4.71, 35.34], [-2.17, -3.85, 34.92], [-8.67, -1.3, 33.81], [-5.56, -5.94, 33.39], [-4.36, -3.1, 32.6], [-8.46, -11.58, 56.33], [-7.46, -8.6, 55.64], [-10.46, -7.5, 54.74], [-10.81, -10.74, 54.27], [-8.49, -9.86, 53.69], [-7.46, -7.0, 53.67], [-5.11, -6.15, 53.24], [-5.41, -9.43, 52.85], [-8.63, -8.2, 51.8], [-9.73, -11.12, 51.0], [-3.25, -6.95, 50.35], [-4.37, -9.86, 49.52], [-7.51, -8.66, 48.62], [-3.71, -0.09, 48.17], [-5.52, -11.1, 47.62], [-4.45, -8.19, 47.59], [-10.39, -7.35, 47.04], [-10.72, -10.63, 46.59], [-5.61, -9.43, 45.69], [-4.66, -6.42, 44.86], [-8.5, -8.18, 44.21], [-9.62, -11.09, 43.38], [-4.51, -9.89, 42.47], [-2.78, -7.25, 42.03], [-8.71, -6.41, 41.48], [-9.7, -9.42, 41.44], [-7.38, -8.58, 40.9], [-3.59, -0.01, 40.45], [-10.86, -10.66, 39.54], [-9.91, -7.65, 38.71], [-5.5, -9.41, 38.07], [-4.5, -6.42, 37.21], [-9.79, -11.13, 36.25], [-7.99, -8.39, 35.97], [-5.6, -7.73, 35.34], [-6.53, -10.78, 35.34], [-4.36, -9.85, 34.73], [-2.6, -7.19, 34.3], [-7.98, -11.84, 33.58], [-7.32, -8.87, 32.87]], "relaxed_positions_A": [[-6.2, -3.36, 8.44], [-8.26, -4.46, 7.67], [-8.26, -5.9, 9.91], [-6.19, -1.58, 10.1], [-6.19, -2.98, 12.15], [-8.26, -4.36, 12.08], [-8.26, -5.93, 14.18], [-6.19, -1.6, 14.18], [-6.19, -2.96, 16.25], [-8.26, -4.33, 16.25], [-8.26, -5.93, 18.31], [-6.19, -1.6, 18.31], [-6.19, -2.96, 20.37], [-8.26, -4.33, 20.37], [-8.26, -5.93, 22.44], [-6.19, -1.6, 22.44], [-6.19, -2.96, 24.5], [-8.26, -4.33, 24.5], [-8.28, -5.89, 26.58], [-6.16, -1.66, 26.58], [-6.16, -2.89, 28.73], [-8.24, -4.26, 28.66], [-8.14, -6.17, 30.37], [-6.34, -1.49, 30.76], [-2.07, -3.36, 8.44], [-4.13, -4.46, 7.67], [-4.13, -5.9, 9.91], [-2.07, -1.58, 10.1], [-2.06, -2.98, 12.15], [-4.13, -4.36, 12.08], [-4.13, -5.93, 14.18], [-2.06, -1.6, 14.18], [-2.06, -2.96, 16.25], [-4.13, -4.33, 16.25], [-4.13, -5.93, 18.31], [-2.06, -1.6, 18.31], [-2.06, -2.96, 20.37], [-4.13, -4.33, 20.37], [-4.13, -5.93, 22.44], [-2.06, -1.6, 22.44], [-2.06, -2.96, 24.5], [-4.13, -4.33, 24.5], [-4.12, -5.84, 26.69], [-2.07, -1.6, 26.56], [-2.08, -2.93, 28.65], [-4.12, -4.34, 28.91], [-4.15, -6.22, 30.95], [-2.03, -1.71, 30.76], [-6.2, -9.29, 8.44], [-8.26, -10.39, 7.67], [-8.26, -11.83, 9.91], [-6.19, -7.51, 10.1], [-6.19, -8.91, 12.15], [-8.26, -10.29, 12.08], [-4.13, 0.0, 14.18], [-6.19, -7.53, 14.18], [-6.19, -8.89, 16.25], [-8.26, -10.26, 16.25], [-4.13, 0.0, 18.31], [-6.19, -7.53, 18.31], [-6.19, -8.89, 20.37], [-8.26, -10.26, 20.37], [-4.13, 0.0, 22.44], [-6.19, -7.53, 22.44], [-6.19, -8.89, 24.5], [-8.26, -10.26, 24.5], [-8.28, -11.86, 26.6], [-6.19, -7.43, 26.41], [-6.27, -8.91, 28.31], [-8.26, -10.3, 28.71], [-4.09, -0.07, 30.85], [-6.09, -7.72, 30.32], [-10.33, -9.29, 8.44], [-4.13, -10.39, 7.67], [-4.13, -11.83, 9.91], [-10.32, -7.51, 10.1], [-10.32, -8.91, 12.15], [-4.13, -10.29, 12.08], [0.0, 0.0, 14.18], [-10.32, -7.53, 14.18], [-10.32, -8.89, 16.25], [-4.13, -10.26, 16.25], [0.0, 0.0, 18.31], [-10.32, -7.53, 18.31], [-10.32, -8.89, 20.37], [-4.13, -10.26, 20.37], [0.0, 0.0, 22.44], [-10.32, -7.53, 22.44], [-10.32, -8.89, 24.5], [-4.13, -10.26, 24.5], [-8.21, -0.05, 26.53], [-10.33, -7.5, 26.6], [-10.23, -8.8, 28.71], [-4.1, -10.09, 28.46], [-0.14, -0.1, 30.15], [-10.19, -7.69, 30.96], [-6.42, -5.66, 56.35], [-5.42, -2.68, 55.67], [-8.42, -1.58, 54.77], [-8.77, -4.82, 54.3], [-6.45, -3.94, 53.72], [-5.42, -1.08, 53.7], [-3.07, -0.23, 53.27], [-3.37, -3.51, 52.87], [-6.58, -2.28, 51.83], [-7.68, -5.2, 51.03], [-1.21, -1.03, 50.38], [-2.33, -3.94, 49.55], [-5.47, -2.74, 48.64], [-5.8, -6.03, 48.2], [-3.48, -5.19, 47.65], [-2.41, -2.27, 47.62], [-8.35, -1.43, 47.07], [-8.68, -4.72, 46.62], [-3.56, -3.51, 45.72], [-2.62, -0.5, 44.89], [-6.46, -2.26, 44.24], [-7.58, -5.17, 43.41], [-2.47, -3.97, 42.5], [-0.74, -1.33, 42.06], [-6.67, -0.49, 41.51], [-7.66, -3.5, 41.47], [-5.34, -2.66, 40.93], [-5.68, -5.95, 40.48], [-8.82, -4.74, 39.57], [-7.87, -1.73, 38.74], [-3.46, -3.49, 38.1], [-2.54, -0.46, 37.31], [-7.66, -5.17, 36.35], [-5.92, -2.56, 35.84], [-3.52, -1.78, 35.42], [-4.56, -4.73, 35.36], [-2.19, -3.89, 34.92], [-8.69, -1.34, 33.85], [-5.62, -5.96, 33.36], [-4.42, -3.1, 32.65], [-8.49, -11.59, 56.35], [-7.48, -8.61, 55.67], [-10.48, -7.51, 54.77], [-10.84, -10.75, 54.3], [-8.51, -9.87, 53.72], [-7.48, -7.01, 53.7], [-5.13, -6.16, 53.27], [-5.43, -9.44, 52.87], [-8.65, -8.21, 51.83], [-9.75, -11.13, 51.03], [-3.27, -6.96, 50.38], [-4.39, -9.87, 49.55], [-7.54, -8.67, 48.64], [-3.74, -0.1, 48.2], [-5.55, -11.11, 47.65], [-4.47, -8.2, 47.62], [-10.41, -7.36, 47.07], [-10.74, -10.65, 46.62], [-5.63, -9.44, 45.72], [-4.68, -6.43, 44.89], [-8.53, -8.19, 44.24], [-9.65, -11.1, 43.41], [-4.53, -9.9, 42.5], [-2.8, -7.26, 42.06], [-8.74, -6.42, 41.51], [-9.73, -9.43, 41.47], [-7.41, -8.59, 40.93], [-3.61, -0.02, 40.48], [-10.88, -10.67, 39.57], [-9.94, -7.66, 38.74], [-5.52, -9.42, 38.1], [-4.54, -6.43, 37.24], [-9.78, -11.14, 36.29], [-8.03, -8.39, 35.97], [-5.62, -7.73, 35.36], [-6.55, -10.79, 35.36], [-4.37, -9.87, 34.75], [-2.6, -7.19, 34.31], [-8.01, -11.85, 33.59], [-7.3, -8.89, 32.89]], "largest_force_eV_per_A": 0.015}, "notes_on_the_results": {"warnings": ["In r²SCAN's narrower gaps the two crystals' bands overlap, so charge that passes between them may make the offsets too small."]}, "run_times": ["structure search with the learned potential PET-MAD and D3 (176 atoms): 233 s on 16 vCPUs (AMD EPYC).", "r²SCAN+rVV10 potentials and edges of a bulk crystal in our DFT code, 2 runs (4 to 10 atoms): 6 to 11 s each on 16 vCPUs (AMD EPYC).", "HSE06 band edges of a bulk crystal in our DFT code, 2 runs (4 to 10 atoms): 7 to 13 s each on 16 vCPUs (AMD EPYC).", "r²SCAN+rVV10 relaxation of a slab in our DFT code, 5 runs (80 to 176 atoms): 88 to 1,108 s each on 16 vCPUs (Intel Xeon).", "r²SCAN+rVV10 single point of a slab in our DFT code, 5 runs (80 to 176 atoms): 107 to 867 s each on 16 vCPUs (Intel Xeon)."]}